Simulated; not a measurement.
{"property": "how strain changes a point defect's energies", "host": "β-Si3N4", "formula": "Si3N4", "defect": "Ir on a site of Si", "symbol": "Ir_Si", "method": "Plane-wave PAW DFT, in a supercell of 168 sites with one k-point away from Γ, Gaussian smearing of 0.01 eV and no symmetry, at 0 K and without vibrations, dispersion or spin–orbit coupling. Each charge starts from its own lowest site, structure and spin, which a search of many sites, rebonded shapes and random moves had found in r²SCAN and HSE06, without strain. HSE06 relaxed the atoms to 0.005 eV/Å without strain, and to 0.01 at each strain of the series. DD-r²SCAN and r²SCAN each moved the atoms again, without strain. Each method has its own lattice and elastic constants, and its cutoff's middle is 510 eV in HSE06, 570 eV in DD-r²SCAN and 570 eV in r²SCAN. DD-r²SCAN is a dielectric-dependent global hybrid on r²SCAN, whose 24.8% of exact exchange is the inverse of r²SCAN's optical permittivity. Each relaxed cell was searched for lower electronic states, with an open shell's net spin held. A strained one starts from the unstrained structure and magnetic order, so another form may come lower under strain. Dipoles come from the stress less the perfect supercell's, averaged over the defect's own symmetry. Charged formation energies have Kumagai and Oba's correction, with r²SCAN's static permittivity and its slope in the strain. Their dipoles take the band edge's own slope, in place of the program's estimated offset.", "known_error": "Against measurements, and as a share of their mean size, HSE06 missed the volumes of 12 dopants in Si, Ge, GaAs and diamond by 20% on average, the pressure shifts of 16 levels in Si, Ge, GaAs and InP by 19%, and the traceless dipoles of 6 defects in Si and diamond by 26%, with every clear sign right. Most of those levels' shifts are largely the band's own. No other host was checked, and so no oxide or nitride.", "definitions": "Strain and stress are positive in tension. The conventional cell's a lies along x and its b in the plane of x and y, and tensors are listed as xx, yy, zz, yz, xz and xy. The elastic dipole is minus the formation energy's slope in the strain, with the atoms' chemical potentials fixed. The relaxation volume is that energy's slope in the pressure, where 1 Å³ is 6.24 meV/GPa. It's the crystal's change of volume at a fixed number of sites. An atom's listed neighbours are only its nearest, and may leave out bonds that are over about a tenth longer. A charged defect's values depend on where its electrons go, and have the Fermi level tied to the valence band's top unless they name the conduction band. Where a strain splits either edge, dipoles and slopes take its mean, while the series takes the highest valence state and the lowest conduction one. Under biaxial strain the crystal is a film on the named plane with a free face, and under uniaxial stress a bar along the named direction with free sides, both by linear elasticity. Slopes are for the printed orientation under each equivalent plane or direction. The series takes at each sign the one that lowers the energy most, as if the defect could turn. Each charge is oriented and turned by itself, so the difference of two charges' printed slopes needn't be a level's. The values hold only for the printed form and its copies under the host's symmetry. Any form on an unlike site or along an unlike bond wasn't strained, though it can lie close in energy and have slopes of the other sign.", "notes": ["At the charge -1: Another spin lay close in the search, so the spin is uncertain.", "By the search it can also take the charge -5, -4, -3 and -2, at which it wasn't strained.", "All the methods share a supercell and k-point that needn't have the host's symmetry. Where an unpaired electron has nearly equal orbitals to choose from, that can pick one or turn the dipole."], "host_crystal": {"space_group": "P6_3/m", "a_b_c_Å": {"HSE06": [7.598, 7.598, 2.903], "DD-r²SCAN": [7.566, 7.566, 2.892], "r²SCAN": [7.605, 7.605, 2.906]}, "volume_per_atom_Å3": {"HSE06": 10.36, "DD-r²SCAN": 10.24, "r²SCAN": 10.4}, "bulk_modulus_GPa": {"HSE06": 257, "DD-r²SCAN": 269, "r²SCAN": 254}, "elastic_constants_in_HSE06_GPa": {"C11": 439, "C12": 199, "C13": 116, "C33": 571, "C44": 109, "C66": 120}, "band_gap_eV": {"HSE06": 5.78, "DD-r²SCAN": 7.01, "r²SCAN": 4.99}, "gap_under_pressure_meV_per_GPa": {"HSE06": 13.8, "DD-r²SCAN": 14.1, "r²SCAN": 14.4}, "dipole_to_add_per_unit_charge_for_the_conduction_band_in_HSE06_eV": [-4.3, -4.3, 21.1, 0.0, 0.0, 0.0]}, "states": [{"charge": 1, "net_spin_μB": 0, "structure_in_HSE06": {"point_group_within_0.1_Å": "m", "in_words": "One Ir has 4 N at 1.81 to 1.97 Å, and lies 0.29 Å from a site of Si, which in the perfect crystal has 4 neighbours at a mean 1.73 Å.", "nearest_atoms_Å": ["Ir 0.00 0.00 0.00", "N -0.46 -1.75 0.00", "N 0.60 0.82 -1.62", "N 0.59 0.82 1.62", "N -1.77 0.85 0.00"]}, "Bader_charges_and_volumes_in_HSE06": "Ir +1.52 e and 13.7 Å³; the perfect host's N -2.39 e and 15.7 Å³; the perfect host's Si +3.19 e and 3.2 Å³", "elastic_dipole_eV": {"HSE06": [3.4, 11.5, 12.6, 0.0, 0.0, 2.9], "DD-r²SCAN": [3.8, 12.1, 13.3, 0.0, 0.0, 2.9], "r²SCAN": [4.8, 12.3, 13.0, 0.0, 0.0, 2.8]}, "relaxation_volume_Å3": {"HSE06": 5.7, "DD-r²SCAN": 5.7, "r²SCAN": 6.3}, "relaxation_volume_with_the_Fermi_level_at_the_conduction_band_Å3": {"HSE06": 7.9, "DD-r²SCAN": 8.0, "r²SCAN": 8.6}, "slopes_of_the_formation_energy": {"meV_per_%_of_biaxial_strain": {"(0 0 1)": {"HSE06": -98, "DD-r²SCAN": -105, "r²SCAN": -119}}, "meV_per_%_of_strain_under_uniaxial_stress": {"[1 0 0]": {"HSE06": 29, "DD-r²SCAN": 29, "r²SCAN": 19}, "[1 1 0]": {"HSE06": -93, "DD-r²SCAN": -96, "r²SCAN": -96}, "[0 1 0]": {"HSE06": -21, "DD-r²SCAN": -24, "r²SCAN": -26}}}}, {"charge": 0, "net_spin_μB": 1, "structure_in_HSE06": {"point_group_within_0.04_Å": "m", "in_words": "One Ir has 4 N at 1.85 to 2.03 Å, and lies 0.37 Å from a site of Si, which in the perfect crystal has 4 neighbours at a mean 1.73 Å. The host's other largest moves are N by 0.34 Å. The largest moments, in μB, are 0.57 on Ir.", "nearest_atoms_Å": ["Ir 0.00 0.00 0.00", "N -0.55 -1.77 0.00", "N 0.58 0.99 -1.60", "N 0.58 0.99 1.60", "N -1.83 0.88 0.00"]}, "Bader_charges_and_volumes_in_HSE06": "Ir +1.33 e and 14.3 Å³", "elastic_dipole_eV": {"HSE06": [3.6, 15.3, 10.4, 0.0, 0.0, 7.7], "DD-r²SCAN": [4.1, 16.3, 11.2, 0.0, 0.0, 7.9], "r²SCAN": [4.9, 15.9, 10.9, 0.0, 0.0, 7.6]}, "relaxation_volume_Å3": {"HSE06": 6.1, "DD-r²SCAN": 6.3, "r²SCAN": 6.7}, "slopes_of_the_formation_energy": {"meV_per_%_of_biaxial_strain": {"(0 0 1)": {"HSE06": -147, "DD-r²SCAN": -160, "r²SCAN": -165}}, "meV_per_%_of_strain_under_uniaxial_stress": {"[1 0 0]": {"HSE06": 41, "DD-r²SCAN": 41, "r²SCAN": 31}, "[1 1 0]": {"HSE06": -178, "DD-r²SCAN": -187, "r²SCAN": -180}, "[0 1 0]": {"HSE06": 11, "DD-r²SCAN": 8, "r²SCAN": 6}}}}, {"charge": -1, "net_spin_μB": 2, "structure_in_HSE06": {"point_group_within_0.04_Å": "m", "in_words": "One Ir has 4 N at 1.94 to 2.03 Å, and lies 0.35 Å from a site of Si, which in the perfect crystal has 4 neighbours at a mean 1.73 Å. The host's other largest moves are N by 0.35 Å, N by 0.34 Å and N by 0.33 Å. The largest moments, in μB, are 1.20 on Ir, 0.18 on N, 0.12 on N and 0.12 on N.", "nearest_atoms_Å": ["Ir 0.00 0.00 0.00", "N -0.59 -1.85 0.01", "N 0.60 0.90 -1.71", "N -1.84 0.86 0.00", "N 0.60 0.89 1.72"]}, "Bader_charges_and_volumes_in_HSE06": "Ir +1.10 e and 15.4 Å³", "elastic_dipole_eV": {"HSE06": [5.1, 17.5, 18.5, 0.0, 0.0, 8.5], "DD-r²SCAN": [6.5, 18.7, 19.6, -0.8, 0.1, 8.8], "r²SCAN": [7.1, 18.0, 18.5, -1.2, 0.2, 8.3]}, "relaxation_volume_Å3": {"HSE06": 8.4, "DD-r²SCAN": 8.8, "r²SCAN": 9.1}, "relaxation_volume_with_the_Fermi_level_at_the_conduction_band_Å3": {"HSE06": 6.2, "DD-r²SCAN": 6.5, "r²SCAN": 6.8}, "slopes_of_the_formation_energy": {"meV_per_%_of_biaxial_strain": {"(0 0 1)": {"HSE06": -151, "DD-r²SCAN": -173, "r²SCAN": -177}}, "meV_per_%_of_strain_under_uniaxial_stress": {"[1 0 0]": {"HSE06": 45, "DD-r²SCAN": 37, "r²SCAN": 27}, "[1 1 0]": {"HSE06": -193, "DD-r²SCAN": -201, "r²SCAN": -192}, "[0 1 0]": {"HSE06": 17, "DD-r²SCAN": 15, "r²SCAN": 11}}}}], "levels": [{"transition": "(+1/0)", "above_the_valence_band_eV": {"HSE06": 1.6, "DD-r²SCAN": 2.07, "r²SCAN": 1.16}, "growth_of_its_distance_from_the_valence_band_meV_per_GPa": {"HSE06": 3, "DD-r²SCAN": 3, "r²SCAN": 3}, "growth_of_its_distance_from_the_conduction_band_meV_per_GPa": {"HSE06": 11, "DD-r²SCAN": 11, "r²SCAN": 12}}, {"transition": "(0/-1)", "above_the_valence_band_eV": {"HSE06": 2.76, "DD-r²SCAN": 3.25, "r²SCAN": 2.26}, "growth_of_its_distance_from_the_valence_band_meV_per_GPa": {"HSE06": 15, "DD-r²SCAN": 16, "r²SCAN": 15}, "growth_of_its_distance_from_the_conduction_band_meV_per_GPa": {"HSE06": -1, "DD-r²SCAN": -2, "r²SCAN": -1}}], "agreement_of_the_methods": "Each of the defect's volumes and slopes has 3 methods. Of the 19 that aren't close to zero, they agree on every sign, and their range is a median 11% of the largest size. They agree on the order of the charges' volumes.", "series_in_HSE06": {"hydrostatic_pressure": {"volume_change_%": [-1.5, 0.0, 1.5], "pressure_GPa": [3.96, 0.0, -3.74], "band_gap_eV": [5.837, 5.784, 5.731], "charge_+1": {"change_in_formation_energy_meV": [134, 0, -138], "the_same_at_the_conduction_band_meV": [187, 0, -191], "mean_distance_from_Ir_to_its_4_nearest_N_Å": [1.895, 1.9, 1.904]}, "charge_0": {"change_in_formation_energy_meV": [145, 0, -148], "mean_distance_from_Ir_to_its_4_nearest_N_Å": [1.95, 1.956, 1.961]}, "charge_-1": {"change_in_formation_energy_meV": [200, 0, -205], "mean_distance_from_Ir_to_its_4_nearest_N_Å": [1.999, 2.005, 2.011]}, "(+1/0)_above_the_valence_band_eV": [1.616, 1.605, 1.595], "(0/-1)_above_the_valence_band_eV": [2.815, 2.759, 2.702]}, "biaxial_strain_on_(0 0 1)": {"strain_%": [-2.0, -1.0, 0.0, 1.0, 2.0], "stress_GPa": [-12.24, -6.02, 0.0, 5.8, 11.34], "volume_change_per_unit_strain": 1.59, "band_gap_eV": [5.433, 5.61, 5.784, 5.918, 5.763], "rise_of_the_valence_top_beyond_its_mean_slope_meV": [2, 1, 0, 1, 4], "charge_+1": {"change_in_formation_energy_meV": [159, 88, 0, -111, -253], "the_same_at_the_conduction_band_meV": [-192, -86, 0, 23, -274], "mean_distance_from_Ir_to_its_4_nearest_N_Å": [1.891, 1.896, 1.9, 1.903, 1.904]}, "charge_0": {"change_in_formation_energy_meV": [263, 139, 0, -156, -331], "mean_distance_from_Ir_to_its_4_nearest_N_Å": [1.943, 1.95, 1.956, 1.961, 1.964]}, "charge_-1": {"change_in_formation_energy_meV": [259, 140, 0, -168, -394], "mean_distance_from_Ir_to_its_4_nearest_N_Å": [1.993, 1.999, 2.005, 2.008, 2.007]}, "(+1/0)_above_the_valence_band_eV": [1.709, 1.656, 1.605, 1.56, 1.526], "(0/-1)_above_the_valence_band_eV": [2.755, 2.76, 2.759, 2.747, 2.696]}, "uniaxial_stress_along_[1 0 0]_unless_another_is_named": {"strain_%": [-1.0, 0.0, 1.0], "stress_GPa": [-3.38, 0.0, 3.43], "volume_change_per_unit_strain": 0.46, "band_gap_eV": [5.732, 5.784, 5.831], "charge_+1": {"direction": ["[1 0 0]", null, "[1 1 0]"], "change_in_formation_energy_meV": [-34, 0, -93], "the_same_at_the_conduction_band_meV": [-86, 0, -46], "mean_distance_from_Ir_to_its_4_nearest_N_Å": [1.9, 1.9, 1.903]}, "charge_0": {"direction": ["[1 0 0]", null, "[1 1 0]"], "change_in_formation_energy_meV": [-47, 0, -178], "mean_distance_from_Ir_to_its_4_nearest_N_Å": [1.955, 1.956, 1.959]}, "charge_-1": {"direction": ["[1 0 0]", null, "[1 1 0]"], "change_in_formation_energy_meV": [-54, 0, -194], "mean_distance_from_Ir_to_its_4_nearest_N_Å": [2.006, 2.005, 2.011]}, "(+1/0)_above_the_valence_band_eV": [1.592, 1.605, 1.52], "(0/-1)_above_the_valence_band_eV": [2.753, 2.759, 2.744]}}, "run_times": ["HSE06 relaxation and search for lower states of the perfect supercell, in the DFT code (168 atoms): 25 s on one H200.", "HSE06 relaxation and search for lower states, in the DFT code, 3 runs (168 atoms): 33 to 43 s each on one H100.", "HSE06 relaxations and searches for lower states under strain of the perfect supercell, in the DFT code, 3 runs (168 atoms): 36 to 72 s each on one H200.", "HSE06 relaxations and searches for lower states under strain of the perfect supercell, in the DFT code (168 atoms): 38 s on one H100.", "HSE06 relaxations and searches for lower states under strain, in the DFT code, 3 runs (168 atoms): 213 to 286 s each on one H100.", "DD-r²SCAN relaxation and search for lower states of the perfect supercell, in the DFT code (168 atoms): 33 s on one H100.", "DD-r²SCAN relaxation and search for lower states, in the DFT code, 3 runs (168 atoms): 47 to 56 s each on one H100.", "r²SCAN relaxation and search for lower states of the perfect supercell, in the DFT code (168 atoms): 95 s on 8 vCPUs (AMD EPYC).", "r²SCAN relaxation and search for lower states, in the DFT code, 3 runs (168 atoms): 353 to 399 s each on 8 vCPUs (Intel Xeon)."]}